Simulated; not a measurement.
{"reaction": "H2O + cyclo[CH2SiH2CH2SiH2] → CH3SiH2CH2SiH2OH", "site": "cyclo[CH2SiH2CH2SiH2] stands for a carbosilane ring of two Si. The surface is a low-k SiOCH.", "what": "Exchange, which opens the ring. It breaks H–O and Si–C, and makes H–C and Si–O.", "about": "In area-selective deposition, unwanted growth often starts at a few sites or flaws of the surface that should stay bare. This is one first reaction at such a site, of a precursor, a fragment of one, an inhibitor, a co-reactant or a by-product. The second reactant is a small molecule that stands for one site of a surface, and its other groups only cap the bonds that would go on into the solid. It's free in the gas, so it lacks the solid's stiffness, crowding and neighbouring sites, and a cap that bends round and binds can set a value or a trend. Each molecule is taken as a monomer, though some dimerise, as many of Al's do. The entropies and rates are those of two free molecules, so they don't give a chance of sticking to a surface. The reaction was listed by rule, so the same pair may react faster in another way, and its molecules may never have been made. A complex may be held by a cap, and needn't be the lowest. Formulas show which atoms were joined at the start, and no multiple bonds.", "method": {"program": "PySCF 2.15.1, in Gaussian basis sets with density fitting. Elements beyond Kr have scalar-relativistic core potentials, and lighter ones no relativity.", "search": "The learned potential OrbMol-v2 searched each molecule's shapes, conformers and spins. It sought the path from random guesses with the bonds half made, and by drawing the free molecules together, and followed each saddle down on both sides. Isomers of one complex are taken to interconvert freely.", "structures": "The lowest few forms of each molecule and the lowest path's saddles were relaxed in ωB97X-D3(BJ), in def2-TZVP with def2-SVP on C and H. So were that path's intermediates, and the reactants' complex and the deepest one where the potential binds them by over 34 kJ/mol, in one whole spin. That functional also gave the harmonic vibrations (by finite differences), the dipoles, the Mayer bond orders and the Hirshfeld charges, whose free atoms are spherical, spin-restricted Hartree–Fock ones.", "energies": "Single points on those structures in def2-TZVPD, with no counterpoise correction. ωB97M-V is the main method, and each molecule has the spin that is lowest in it. Open shells are unrestricted, and so is a singlet saddle, pair's complex or molecule with a partly filled d shell, where ωB97X-D3(BJ) finds that lower. Those states were tested for stability only in that functional, from which the others start. The d⁰ molecules of Cr, Ru and Os were tested too, unless a doubt says otherwise, but are taken as open shells only where all four functionals prefer that by 8 kJ/mol or more, since exact exchange favours it. Other singlet molecules are restricted and untested. r²SCAN has no exact exchange, and usually puts barriers too low. Spin–orbit coupling is left out, but for the levels of free O, OH and halogen atoms, which are from separate first-order PBE0 runs in our DFT code.", "CCSD(T)": "On restricted Hartree–Fock orbitals with a frozen core, in def2-TZVPP, plus MP2's change on going to def2-QZVPP. It isn't extrapolated to a complete basis. Transition metals' outer s and p shells, and the d shells of Ga to Br and In to I, are correlated in these valence bases with no counterpoise correction, which overbinds their saddles and complexes (by up to 26 kJ/mol, or 39%, in a few tests in MP2).", "thermal_terms": "Ideal gases at 1 bar, of rigid rotors with unscaled harmonic vibrations, each in one conformer. The entropy of modes under about 100 cm⁻¹ is damped by Grimme's formula. All the methods share these terms.", "rates": "Transition-state theory from the free reactants over each saddle, with Eckart's tunnelling. That is in series with their meeting, as hard spheres 5 Å across, and with the products' parting, by detailed balance with such a meeting (or for a single product, with its falling apart at kT/h). They're forward rates, in the limit of high pressure, with any complex in a steady state. An error of 10 kJ/mol changes one eightfold at 300 °C. The shared entropies' error can be tenfold too, and isn't in the spread."}, "known_errors": ["Against measurements on small molecules, ωB97M-V missed three of our five marks. Its reaction enthalpies are off by 7 kJ/mol on average (8%) in 27 cases with no transition metal, which passed, and by 20 (24%) in 14 with one, which missed. Its 16 rates of abstraction are off threefold on average, which passed. Its 12 other rates are off twentyfold, and their changes between like cases by 106%, which missed. The worst are its only two of transition metals: Ti(NMe2)4 with NH3 is ten million times too slow, for no known reason, and Fe(CO)4 with H2, which changes spin, 20,000 times too fast. Its 20 activation energies are off by 7 kJ/mol (42%), which missed. In that order CCSD(T), which lacks that Ti case, is off by 6%, 16%, elevenfold, eightfold and 21%. Four more cases have no calculated rate. Nearly all the rates are of silanes and germanes, and none is of Mo, W, Ru, Rh or Ir, nor of an exchange between centres, a silylation, an addition to an oxo or a transfer of O.", "In 47 random cases with a rate, most of them small, a separate search from other random starts gave one over ten times higher in 1 (2%), by 300,000 times, and over ten times lower in 2.", "DFT refines only the potential's lowest saddle for a stage, unless that fails. ", "No site's model was checked against a measurement on a surface. So a small difference between two sites may be chance."], "molecules": {"H2O": {"spin": "singlet", "reacting_bonds": ["H–O 0.96 Å, order 1.00"], "dipole_D": 2.05, "symmetry_number": 2}, "cyclo[CH2SiH2CH2SiH2]": {"spin": "singlet", "reacting_bonds": ["Si–C 1.89 Å, order 1.03"], "charges_e": ["Si +0.34"], "dipole_D": 0.4, "symmetry_number": 2}, "CH3SiH2CH2SiH2OH": {"spin": "singlet", "reacting_bonds": ["H–C 1.10 Å, order 0.93", "Si–O 1.66 Å, order 1.15"], "charges_e": ["Si +0.39"], "dipole_D": 1.15, "symmetry_number": 1}}, "the_parted_bond_in_the_product": "H–O 2.65 Å, order 0.00", "reaction_enthalpy_at_298_K_kJ_mol": {"ωB97M-V": -173.0, "PW6B95-D3(BJ)": -166.4, "PBE0-D3(BJ)": -165.6, "r²SCAN-D4": -175.4, "CCSD(T)": -173.4, "range": "9.8 kJ/mol, 6% of their mean size", "signs": "agree"}, "of_which_zero_point_kJ_mol": 10.5, "reaction_entropy_at_298_K_J_mol_K": -115.2, "ωB97M-V_reaction_free_energy_at_1_bar_kJ_mol": {"100 °C": -129.6, "200 °C": -117.5, "300 °C": -105.3, "400 °C": -93.3}, "paths": [{"whole_spin": "singlet", "tries": 128, "path": "The lowest found. A lower one may exist.", "stages": [{"saddle_between": "the reactants' complex and the product, by descents on the potential, whose saddle is like this one", "imaginary_mode_cm-1": "742i", "enthalpy_over_the_free_reactants_at_298_K_kJ_mol": {"ωB97M-V": 125.8, "PW6B95-D3(BJ)": 126.7, "PBE0-D3(BJ)": 120.0, "r²SCAN-D4": 115.5, "CCSD(T)": 132.8, "range": "17.3 kJ/mol, 14% of their mean size", "signs": "agree"}, "of_which_zero_point_kJ_mol": 1.3, "entropy_at_298_K_J_mol_K": -143.5, "parting": ["H–O 1.07 Å, order 0.67", "Si–C 2.24 Å, order 0.64"], "forming": ["H–C 1.64 Å, order 0.26", "Si–O 1.90 Å, order 0.60"], "charge_on_the_first_reactants_atoms_e": 0.17, "structure_Å": "O 0.00 0.00 0.00; H 0.85 0.00 -0.47; H -0.54 -0.92 0.05; C -1.38 -1.82 1.13; H -2.19 -1.65 0.39; H -0.98 -2.83 0.96; Si -2.11 -1.56 2.82; H -3.60 -1.61 2.90; H -1.56 -2.51 3.83; C -1.35 0.14 3.03; H -1.08 0.56 4.01; H -1.99 0.87 2.51; Si 0.06 -0.29 1.88; H 1.03 0.86 1.94; H 0.92 -1.41 2.33"}]}], "rates": {"°C": [100, 200, 300, 400], "log10_rate_constant_cm3_per_molecule_and_s": {"ωB97M-V": [-31.4, -27.5, -25.0, -23.2], "PW6B95-D3(BJ)": [-31.5, -27.6, -25.1, -23.3], "PBE0-D3(BJ)": [-30.6, -26.9, -24.5, -22.7], "r²SCAN-D4": [-29.9, -26.4, -24.1, -22.4], "CCSD(T)": [-32.4, -28.3, -25.6, -23.7], "range": [2.5, 1.9, 1.5, 1.3]}, "ωB97M-V_log10_chance_per_collision": [-22.1, -18.3, -15.9, -14.1], "ωB97M-V_limited_at_300_°C_by": "a saddle", "ωB97M-V_tunnelling_factor_at_the_highest_saddle": [1.4, 1.3, 1.2, 1.1]}, "run_times": ["search over shapes, conformers and spins, with the learned potential OrbMol-v2, 3 runs (3 to 15 atoms): 13 to 56 s each on 4 vCPUs (AMD EPYC, Intel Xeon).", "ωB97X-D3(BJ) relaxations and vibrations, and single points in four functionals, in PySCF, 2 runs (3 to 12 atoms): 18 to 348 s each on 4 vCPUs (AMD EPYC).", "ωB97X-D3(BJ) relaxations and vibrations, and single points in four functionals, in PySCF (15 atoms): 338 s on 8 vCPUs (AMD EPYC).", "search for a reaction's path, with the learned potential OrbMol-v2, 2 runs (15 atoms): 366 to 431 s each on 16 vCPUs (AMD EPYC).", "ωB97X-D3(BJ) saddle search and vibrations, and single points in four functionals, in PySCF (15 atoms): 355 s on 8 vCPUs (AMD EPYC).", "CCSD(T) in a triple-zeta basis, and MP2 in that and a quadruple-zeta one, in PySCF, 2 runs (15 atoms): 406 to 1,271 s each on 16 vCPUs (AMD EPYC).", "CCSD(T) in a triple-zeta basis, and MP2 in that and a quadruple-zeta one, in PySCF (3 atoms): 5 s on 4 vCPUs (AMD EPYC).", "CCSD(T) in a triple-zeta basis, and MP2 in that and a quadruple-zeta one, in PySCF (12 atoms): 430 s on 8 vCPUs (Intel Xeon)."]}